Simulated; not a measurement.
{"formula": "Ru4Al3P", "space_group": "Pmmm", "property": "orbital make-up of the electronic states", "method": {"name": "r²SCAN, with Löwdin's projections of the states", "program": "our DFT code", "known_error": "In our tests on 61 crystals, our DFT code and VASP agreed within 0.05 eV on a centre and 1 point on a share nine times in ten, but another choice of orbitals often changes a share by 10 to 60% of itself, and typically moves a centre by 0.1 eV, or by 0.3 for an early metal's d and 0.7 for a metal's p."}, "notes": ["Our DFT code projects the states on free atoms' orbitals, made orthogonal by Löwdin's method, and our own script averages over energy, so counts and shares are approximate.", "A shell's centre is the mean energy of the middle 80% of its filled states, over all its element's atoms, and its marks are the means around their 10% and 90% points. Its count includes its share of the bonds, so a formally empty shell has one too.", "Energies are from the Fermi level, and states are counted down to −12 eV, or −17 for Al 3p and P 3p. A shell may have gaps between its marks, so its centre is a mean and needn't be a level. Weight in a distant band can pull a mark far out, and the centre too.", "Densities of states are of both spins, and are converged to about 5%, except beside narrow peaks and in dips. Those at the Fermi level are averaged over about 0.1 eV, so beside a steep edge they take in its tail.", "The rest of the states lies in shells that aren't named, such as most elements' outer s, or in no orbital, as between the atoms. Most metals' empty p shells aren't projected on, so their neighbours' counts and shares take in part of that weight."], "values": {"filled_shells": {"Ru 4d": {"electrons_per_atom": 7.6, "centre_eV": -2.48, "lower_mark_eV": -5.6, "upper_mark_eV": -0.6}, "Al 3p": {"electrons_per_atom": 2.0, "centre_eV": -4.04, "lower_mark_eV": -7.7, "upper_mark_eV": -1.1}, "P 3p": {"electrons_per_atom": 3.2, "centre_eV": -5.59, "lower_mark_eV": -7.8, "upper_mark_eV": -2.1}}, "states_at_the_fermi_level_per_eV_per_atom": 0.44, "mean_states_per_eV_per_atom_in_ranges_from_the_fermi_level": {"−1.5 to 0 eV": 0.96, "−0.3 to 0 eV": 0.62, "0 to 0.3 eV": 0.28, "0 to 1.5 eV": 0.22}, "shares_at_the_fermi_level_percent": {"Ru 4d": 82, "Al 3p": 9, "P 3p": 3, "the rest": 6}, "states_at_the_fermi_level_per_eV_per_atom_of_its_element": {"Ru 4d": 0.72, "Al 3p": 0.11, "P 3p": 0.097}}, "structure": {"cell": {"a": 2.952, "b": 4.203, "c": 8.33}, "sites": [["Ru", "1a", 0, 0, 0], ["Ru", "1c", 0, 0, 0.5], ["Ru", "2r", 0, 0.5, 0.2714], ["Al", "1f", 0.5, 0.5, 0], ["Al", "2s", 0.5, 0, 0.2433], ["P", "1h", 0.5, 0.5, 0.5]], "relaxed_in": "r²SCAN", "starting_structure": "a guess, made by putting other elements into another crystal's structure, and relaxing or resizing it with learned potentials"}, "ground_state": {"method": "r²SCAN", "program": "our DFT code", "energy_above_hull_meV_per_atom": 10, "magnetic_order": "none"}, "notes_on_the_results": {"notes": ["Within 1.5 eV of the Fermi level the density of states, per eV and atom and averaged over about 0.1 eV, is highest (1.37) at −1.35 eV. It stays above half of that from −2.73 to −0.23 eV, which reaches beyond those 1.5 eV. Within 1.5 eV of the Fermi level it is lowest (0.16) at +1.05 eV."]}, "run_times": {"this_property": ["Our DFT code, r²SCAN single point with density of states (8 atoms, 540 k-points, 2,816-point k-mesh for the density of states): 17 s on 16 vCPUs (AMD EPYC)."]}}